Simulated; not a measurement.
{"title": "Ordered monolayers of R–PO(OH)₂ (R = undecyl) on bare AlN(10-10)", "method": "Plane-wave PAW DFT in VASP 6.6.1, at 0 K with no vibrations. rev-vdW-DF2 relaxed the structures, and r²SCAN+rVV10, optB88-vdW and BEEF-vdW are single points on those. The three vdW-DFs use VASP's recommended PAW datasets at 500 eV, and r²SCAN+rVV10 harder ones at 600 eV. The single points have real-space projectors, a dipole correction and on a metal a finer mesh of k-points than the relaxations. Smearing is Gaussian, of 0.15 eV on a metal and otherwise 0.03, and energies are extrapolated to none. At each density, rigid molecules with extended chains were packed from random starts, the learned potential PET-MAD-S with D3 relaxed and varied the best of those, and DFT relaxed the lowest few. The free molecule is the lowest of up to four conformers, with its chain extended. A second search on the potential began from the lowest arrangements of the heads and their protons that it had found with ethyl tails. Where a layer seemed to lie too high it had a further start, which was built from a like layer with another tail or on a like face, or came from a longer search on the potential.", "known_errors": "This kind of calculation missed our marks against measured monolayers, each of which was compared at its measured density, or else at the one with the lowest energy per molecule. For 33 layers the change of work function was off by 0.5 to 0.6 eV (69 to 87%, by the functional), mostly too negative, which is about as poor as guessing one value. Only 8 of those were measured from a clean face, and there rev-vdW-DF2 was off by 0.4 eV (56%). The tilts of 22 were off by 23° (109%), mostly too large. The thicknesses of 13 were off by 18%, and the densities of 18 by 19%, both mostly too small. The energies are unchecked. A second, harder search of 55 random layers found a packing over 0.1 eV lower for 3 of them, by up to 0.3 eV (16%). It moved their changes of work function, which depend strongly on the packing, by about 0.14 eV (12%) on average, and by up to 1.6 eV. Finer k-points moved 16 layers' energies by at most 0.02 eV (0.3% on average). The layer is a perfect crystal with at most three molecules in its cell, on a flat face. So small a cell can space the heads unevenly, which overstates a layer's crowding. A real layer has disordered chains, domains and pinholes, and may rebuild the face, as thiolates do on Cu, Ag and Au by binding adatoms. The search started from the stated form of the head, with acidic protons free to move, so another form may be lower. No barrier to forming the layer, or to its falling apart, was calculated. The energies leave out the entropy that a gas loses on binding, and any solvent, so they don't by themselves say which density forms. ", "face": {"name": "bare AlN(10-10)", "made": "The slab was cut from the bulk crystal, with 4 bilayers and a bare, relaxed back. The lowest 2 are held. It keeps the lattice constants of r²SCAN+rVV10, and was relaxed again in each layer's own cell."}, "molecule": {"formula": "C₁₁H₂₅O₃P", "smiles": "OP(=O)(O)CCCCCCCCCCC", "R": "undecyl"}, "equation": "R–PO(OH)₂ → RPO₃H* + H*", "notation": "* marks what is on the face, and a negative energy is downhill from the clean face and the gas. The H* is on one of the face's anions. A tilt is from the face's normal, and the thickness runs from the clean face's highest atom to each molecule's highest, both other than H, and is averaged over the cell's molecules. The change of work function is that of the vacuum level over the face, against that under the slab. It leaves out band bending.", "layers": [{"molecules_per_nm²": 4.32, "area_per_molecule_Å²": 23.2, "molecules_in_the_cell": 2, "k_points": "2×4", "energy_of_the_equation_per_molecule_eV": {"rev-vdW-DF2": -6.42, "r²SCAN+rVV10": -6.83, "optB88-vdW": -7.0, "BEEF-vdW": -5.98}, "energy_per_area_in_rev-vdW-DF2_eV_per_nm²": -27.7, "tilt_of_each_tail_degrees": [41, 37], "thickness_Å": 14.3, "gauche_bonds_within_the_cell's_tails": 0, "each_molecule's_bonds_to_the_face_Å": ["O–Al 1.80, O–Al 1.88, O–Al 1.89", "O–Al 1.77, O–Al 1.85, O–Al 1.88"], "packings_relaxed_with_the_potential": 480, "DFT's_other_packings_above_it_eV_per_molecule": [0.05, 0.31], "doubts": ["Some of these results are doubtful; see the notes after them."], "notes_on_the_results": {"doubts": ["Protons moved as it relaxed. In each cell the molecules have given 4 to the face, where by the equation they give 2. The values are of the relaxed structure.", "The molecules have pulled 1 Al a cell out of the face, so they may go on to etch it."]}}, {"molecules_per_nm²": 3.24, "area_per_molecule_Å²": 30.9, "molecules_in_the_cell": 1, "k_points": "3×4", "energy_of_the_equation_per_molecule_eV": {"rev-vdW-DF2": -7.29, "r²SCAN+rVV10": -7.7, "optB88-vdW": -7.83, "BEEF-vdW": -6.86}, "energy_per_area_in_rev-vdW-DF2_eV_per_nm²": -23.6, "tilt_of_each_tail_degrees": [55], "thickness_Å": 11.2, "gauche_bonds_within_the_cell's_tails": 0, "each_molecule's_bonds_to_the_face_Å": ["O–Al 1.76, O–Al 1.76"], "packings_relaxed_with_the_potential": 239, "DFT's_other_packings_above_it_eV_per_molecule": [0.03, 0.05], "notes_on_the_results": {"doubts": ["Protons moved as it relaxed. In each cell the molecules have given 2 to the face, where by the equation they give 1. The values are of the relaxed structure."]}}, {"molecules_per_nm²": 2.59, "area_per_molecule_Å²": 38.6, "molecules_in_the_cell": 2, "k_points": "2×3", "energy_of_the_equation_per_molecule_eV": {"rev-vdW-DF2": -7.2, "r²SCAN+rVV10": -7.6, "optB88-vdW": -7.74, "BEEF-vdW": -6.85}, "energy_per_area_in_rev-vdW-DF2_eV_per_nm²": -18.7, "tilt_of_each_tail_degrees": [63, 63], "thickness_Å": 9.7, "gauche_bonds_within_the_cell's_tails": 0, "each_molecule's_bonds_to_the_face_Å": ["O–Al 1.76, O–Al 1.77", "O–Al 1.75, O–Al 1.76"], "packings_relaxed_with_the_potential": 480, "DFT's_other_packings_above_it_eV_per_molecule": [0.09, 0.13, 0.15], "notes_on_the_results": {"doubts": ["Protons moved as it relaxed. In each cell the molecules have given 4 to the face, where by the equation they give 2. The values are of the relaxed structure."]}}], "between_the_densities": {"molecules_per_nm²_with_the_lowest_energy_per_molecule": {"rev-vdW-DF2": 3.24, "r²SCAN+rVV10": 3.24, "optB88-vdW": 3.24, "BEEF-vdW": 3.24}, "one_density_is_within_0.05_eV_of_the_lowest_in_every_method": true, "energy_of_each_added_molecule_eV": {"from 2.59 to 3.24 per nm²": {"rev-vdW-DF2": -7.7, "r²SCAN+rVV10": -8.1, "optB88-vdW": -8.2, "BEEF-vdW": -6.9}, "from 3.24 to 4.32 per nm²": {"rev-vdW-DF2": -3.8, "r²SCAN+rVV10": -4.2, "optB88-vdW": -4.5, "BEEF-vdW": -3.3}}, "note": "An added molecule's energy is a small difference between two layers, which magnifies their errors several times."}, "structure_of_one_layer": {"molecules_per_nm²": 4.32, "cell_Å": [[8.213, 4.386, 0.0], [-2.343, 4.386, 0.0], [0.0, 0.0, 48.0]], "atoms_Å": ["Al 4.04 2.31 1.20 held", "N 3.22 3.86 1.00 held", "Al 4.31 5.10 1.76 held", "N 3.42 6.78 1.84 held", "Al 5.47 2.94 3.68 held", "N 4.58 4.61 3.64 held", "Al 5.67 5.85 4.51 held", "N 4.78 7.53 4.53 held", "Al 6.83 3.67 6.35", "N 5.95 5.35 6.32", "Al -1.17 2.20 7.23", "N -2.07 3.88 7.24", "Al -2.35 4.41 9.03", "N -0.90 1.68 9.03", "Al 0.17 2.89 9.97", "N -0.69 4.56 9.91", "Al 6.78 3.77 1.20 held", "N 5.96 5.32 1.00 held", "Al -1.16 2.18 1.76 held", "N -2.06 3.85 1.84 held", "Al -0.01 0.02 3.68 held", "N -0.90 1.68 3.64 held", "Al 0.20 2.93 4.51 held", "N -0.70 4.60 4.53 held", "Al 1.37 0.74 6.35", "N 0.47 2.41 6.33", "Al 1.56 3.66 7.22", "N 0.67 5.34 7.26", "Al 0.48 5.85 9.10", "N 1.76 3.06 9.01", "Al 2.03 6.04 11.83", "N 2.04 6.10 9.99", "Al 1.31 0.85 1.20 held", "N 0.48 2.39 1.00 held", "Al 1.58 3.64 1.76 held", "N 0.68 5.31 1.84 held", "Al 2.73 1.48 3.68 held", "N 1.84 3.15 3.64 held", "Al 2.93 4.39 4.51 held", "N 2.04 6.07 4.53 held", "Al 4.10 2.20 6.36", "N 3.20 3.88 6.33", "Al 4.29 5.14 7.21", "N 3.40 6.81 7.26", "Al 3.07 7.28 9.10", "N 4.66 4.65 9.00", "Al 5.70 5.88 9.94", "N 4.79 7.53 9.90", "O 0.37 2.23 11.64", "P 1.51 2.80 12.54", "O 2.66 1.77 12.58", "O 1.86 4.16 11.97", "C 0.89 3.01 14.22", "C 1.93 3.72 15.11", "C 1.33 4.28 16.40", "C 2.29 5.19 17.16", "C 1.65 5.85 18.38", "C 2.54 6.88 19.07", "C 1.86 7.55 20.26", "C 2.71 8.62 20.94", "C 2.02 9.28 22.13", "C 2.86 10.36 22.82", "C 2.15 11.01 24.01", "H 3.75 4.70 9.50", "H 0.58 2.04 14.63", "H -0.02 3.64 14.13", "H 2.76 3.02 15.33", "H 2.37 4.56 14.54", "H 0.42 4.86 16.14", "H 0.99 3.46 17.05", "H 2.65 5.98 16.47", "H 3.19 4.62 17.47", "H 0.71 6.35 18.06", "H 1.34 5.07 19.11", "H 2.84 7.65 18.34", "H 3.48 6.40 19.41", "H 1.57 6.78 21.01", "H 0.90 8.01 19.92", "H 2.98 9.40 20.20", "H 3.67 8.17 21.27", "H 1.06 9.73 21.80", "H 1.74 8.50 22.87", "H 3.82 9.91 23.15", "H 3.13 11.13 22.08", "H 1.92 10.26 24.79", "H 1.19 11.46 23.69", "H 2.76 11.80 24.46", "O 6.95 -0.94 12.36", "P 7.25 0.51 12.65", "O 8.30 1.04 11.63", "O 6.03 1.43 12.63", "C 7.98 0.68 14.30", "C 7.83 2.09 14.89", "C 8.36 2.20 16.32", "C 8.12 3.58 16.93", "C 8.61 3.70 18.37", "C 8.37 5.08 18.98", "C 8.88 5.21 20.42", "C 8.64 6.59 21.03", "C 9.14 6.73 22.46", "C 8.87 8.11 23.06", "C 9.38 8.26 24.49", "H 4.62 7.83 10.87", "H 9.04 0.38 14.22", "H 7.48 -0.06 14.95", "H 8.35 2.82 14.23", "H 6.76 2.36 14.86", "H 7.86 1.44 16.95", "H 9.44 1.96 16.35", "H 7.04 3.82 16.89", "H 8.62 4.35 16.31", "H 8.10 2.94 19.00", "H 9.69 3.46 18.42", "H 7.29 5.32 18.95", "H 8.87 5.85 18.35", "H 9.96 4.98 20.45", "H 8.38 4.45 21.05", "H 7.56 6.82 20.99", "H 9.14 7.36 20.39", "H 8.66 5.96 23.10", "H 10.23 6.52 22.50", "H 9.33 8.88 22.42", "H 7.78 8.31 23.03", "H 10.47 8.09 24.55", "H 8.89 7.54 25.17", "H 9.18 9.27 24.89", "H -0.85 4.89 10.88", "H 2.23 3.82 9.54"]}, "run_times": ["rev-vdW-DF2 relaxation of a molecule in VASP, with the learned potential PET-MAD-S choosing the steps, 4 runs (40 atoms): 436 to 760 s each on 32 vCPUs (AMD EPYC).", "single points of a molecule in VASP, in rev-vdW-DF2, optB88-vdW, BEEF-vdW (40 atoms): 299 s on 32 vCPUs (Intel Xeon).", "single points of a molecule in VASP, in r²SCAN+rVV10 (40 atoms): 511 s on 32 vCPUs (AMD EPYC).", "search over packings with the learned potential PET-MAD-S and D3, 21 runs (74 to 160 atoms): 721 to 1,933 s each on 32 vCPUs (AMD EPYC, Intel Xeon).", "rev-vdW-DF2 relaxation in VASP, with the learned potential PET-MAD-S choosing the steps, 13 runs (72 to 160 atoms): 314 to 1,742 s each on 32 vCPUs (AMD EPYC, Intel Xeon).", "rev-vdW-DF2 relaxation in VASP, with the learned potential PET-MAD-S choosing the steps, 6 runs (32 to 48 atoms): 266 to 3,103 s each on 16 vCPUs (AMD EPYC).", "single points in VASP, in rev-vdW-DF2, optB88-vdW, BEEF-vdW, 4 runs (72 to 160 atoms): 421 to 3,559 s each on 32 vCPUs (AMD EPYC, Intel Xeon).", "single points in VASP, in r²SCAN+rVV10, 6 runs (32 to 160 atoms): 490 to 2,095 s each on 32 vCPUs (AMD EPYC, Intel Xeon).", "single points in VASP, in rev-vdW-DF2, with spin, 3 runs (72 to 160 atoms): 359 to 784 s each on 32 vCPUs (AMD EPYC, Intel Xeon).", "single points in VASP, in rev-vdW-DF2, optB88-vdW, BEEF-vdW, 2 runs (32 to 48 atoms): 506 to 915 s each on 16 vCPUs (AMD EPYC).", "search over packings with the learned potential PET-MAD-S and D3, 10 runs (45 to 72 atoms): 270 to 841 s each on 16 vCPUs (AMD EPYC, Intel Xeon)."]}